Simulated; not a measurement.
{"formula": "YRuP", "space_group": "P-62m", "property": "plasma frequency and Fermi velocity", "method": {"name": "r²SCAN", "program": "The DFT code and BoltzTraP2 26.3.1", "known_error": "In our tests on 28 metals, its plasma frequencies missed the measured ones by 13% in the median and were mostly too high, most of all in the magnets Fe and FeSn, at 1.7 and 2.6 times the measured."}, "notes": ["BoltzTraP2 interpolated the bands from 126 irreducible k-points. The sums over the Fermi surface are at 300 K, without spin–orbit coupling. The plasma frequency is Drude's, unscreened. All electrons are taken to have one mean free path λ, which isn't calculated. Correlations that make electrons heavier are left out."], "caution": "Some of these results are doubtful; see the notes after them.", "structure": {"cell": {"a": 6.844, "c": 3.769}, "sites": [["Y", "3f", 0.4078, 0, 0], ["Ru", "3g", 0.7659, 0, 0.5], ["P", "1a", 0, 0, 0], ["P", "2d", "1/3", "2/3", 0.5]], "relaxed_in": "r²SCAN", "starting_structure": "a guess, made by putting other elements into another crystal's structure, and relaxing or resizing it with learned potentials"}, "values": {"plasma_frequency_eV": 3.97, "rms_fermi_velocity_1e5_m_per_s": 6.15, "resistivity_times_mean_free_path_1e-16_ohm_m2": 19.8, "lowest_plasma_frequency_eV": 1.25, "highest_plasma_frequency_eV": 6.64, "resistivity_times_mean_free_path_along_best_axis_1e-16_ohm_m2": 7.29, "resistivity_times_mean_free_path_along_worst_axis_1e-16_ohm_m2": 140}, "ground_state": {"method": "r²SCAN", "program": "dft", "energy_above_hull_meV_per_atom": 66, "magnetic_order": "none"}, "notes_on_the_results": {"notes": ["The plasma frequency is 1.25 eV in the ab plane and 6.64 along c, with a root mean square of 3.97. On their own k-mesh, these sums have 0.27 states per eV and atom at the Fermi level.", "The resistivity times λ is 140 × 10⁻¹⁶ Ω m² in the ab plane and 7.29 along c, with a harmonic mean of 19.8.", "Its free electrons move almost only along one direction. Such a metal often opens a gap by a Peierls distortion, which needs a larger cell or less symmetry than the relaxation allows."]}, "run_times": {"this_property": ["r²SCAN single point with band energies, 2 runs (9 atoms, 396 k-points): 9 s (bands at 56 k-points) and 20 s (bands at 126 k-points) on 4 vCPUs (AMD EPYC).", "r²SCAN single point with band energies (9 atoms, 396 k-points, bands at 320 k-points): 15 s on 16 vCPUs (AMD EPYC).", "BoltzTraP2, band interpolation and Boltzmann transport, 2 runs (9 atoms, 4 bands): 3 s (56 irreducible k-points) and 5 s (126 irreducible k-points) on 4 vCPUs (AMD EPYC).", "Together these used 6.5 vCPU-minutes."]}}